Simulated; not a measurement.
{"material": "Fm-3m Co₂MnAl(100) on Fm-3m SrS(100)", "family": "metals on semiconductors and insulators", "design": {"substrate": "SrS", "film": "Co2MnAl", "fit": 1}, "method": "One abrupt interface between two stoichiometric slabs in vacuum, at 0 K, with the film strained to the substrate. Indices are on the axes of each space group's standard setting. Each crystal was relaxed beforehand in r²SCAN+rVV10 in VASP. The learned potential PET-MAD ranked its faces and endings, and with D3 chose the arrangement, and but for magnetic metals and some other magnets set the film's thinning and inner displacements and each slab's far face, which DFT holds as they are. r²SCAN+rVV10 in our DFT code (PAW, 480 eV, dipole correction) relaxed up to 6 Å on each side of the interface, and the same atoms of each slab alone, for up to three pairs of endings. The values are those of the pair with the highest work of separation less the cost of its two cuts, which is the potential's less what the bare slabs gain in DFT. Band edges are those of the unstrained bulk crystals in HSE06, plus any spin–orbit shift from r²SCAN in VASP, lined up by the atoms' potentials in each slab's middle, and followed to the interface along any field there.", "check_against_measurements": {"summary": "The barriers were compared with published measurements on 249 pairs, whatever face was measured and with a pair's two barriers related by its measured gap, and were 0.45 eV off for electrons and 0.53 for holes (root mean square), with the largest misses on wide gaps. Their differences between two substrates under one metal beat predicting none, though for electrons only narrowly without the gaps of over 5 eV, but those between two metals on one substrate didn't: they were 0.44 eV off against 0.38, though 70% of those measured at 0.2 eV or more had the right sign. The works were compared with those of 62 pairs, mostly from liquid drops on ceramics or glass and then raised by 28% (the median by which the solid metals' calculated surface energies exceed their liquids' measured surface tensions), and were 0.76 J/m² too high on average, most of all on nitrides, SiC and diamond, and their differences were worse than predicting none (1.04 against 0.54 J/m²). The dipole is unchecked. Where two metals' barriers were calculated to differ by 0.65 eV or more, the measured difference was typically a third of that, so a ranking of metals is the calculation's, and may not hold in real contacts. The 25 electron barriers that were calculated at 0.6 eV or less, with 1.5 eV or more for holes, were 0.5 eV too low on average. About a fifth of the library was added after this comparison: most of its magnets, ordered alloys and semimetals, every crystal of over 24 atoms, and those with Pr, Nd or a noble gas. Eleven electron barriers with those metals, seven of them Cr's, were then 0.77 eV off, or 0.43 without Cr on BN, which was 2.2 eV too low. Three more were stopped unfinished.", "properties": {"electron barrier": {"bar": "missed, with an error in a change of substrate of 0.63 eV, against a bar of 0.40 and 1.31 for predicting no change", "least_change_taken_as_resolved": "0.65 eV"}, "hole barrier": {"bar": "missed, with an error in a change of substrate of 0.80 eV, against a bar of 0.40 and 1.71 for predicting no change", "least_change_taken_as_resolved": "0.8 eV"}}, "failed": {"a barrier's change between two metals on one substrate": "an error of 0.44 eV, against a bar of 0.40 and 0.38 for predicting no change", "work of separation": "an error in a change of 1.04 J/m², against a bar of 0.45 and 0.54 for predicting no change"}}, "known_limit": "Against measurements of liquid metals on crystals with a gap, this method's works of separation did worse than predicting no change. They are those of ideal, clean faces, and can be many times the measured ones, above all on diamond, SiC and nitrides. Our DFT code often warns that a k-mesh, which is shifted off Γ, lacks the crystal's symmetry. For 107 bulk crystals with that warning, the HSE06 gaps were within 0.1 eV of VASP's. Its effect on the slabs is untested.", "warnings": ["r²SCAN often makes a magnetic metal's moments too large, as it may Co₂MnAl's.", "Nothing tests how far the two crystals would react in time, or whether this interface could be grown. Other faces, endings or oxygen contents can give very different values."], "substrate": {"formula": "SrS", "space_group": "Fm-3m", "lattice_lengths_A": [6.025, 6.025, 6.025], "face": "(100)", "cells_in_the_ending": 1, "outer_planes_before_relaxing": "SrS, SrS at 3.0 Å", "on_the_relaxed_bare_face": "each element's outermost atom lies at a depth of 0.0 Å for S and 0.1 Å for Sr", "hse06_gap_eV": 3.42, "r2scan_rvv10_gap_without_spin_orbit_coupling_eV": 2.86, "spin_orbit_coupling_included": true, "bare_ionisation_energy_eV": 5.22, "bare_electron_affinity_eV": 1.8}, "film": {"formula": "Co2MnAl", "space_group": "Fm-3m", "lattice_lengths_A": [5.646, 5.646, 5.646], "face": "(100)", "cells_in_the_ending": 1, "outer_planes_before_relaxing": "Co₂, MnAl at 1.4 Å, Co₂ at 2.8 Å", "on_the_relaxed_bare_face": "each element's outermost atom lies at a depth of 0.0 Å for Co, 1.7 Å for Al and 1.7 Å for Mn", "note": "The lattice lengths are the unstrained crystal's, and the bare levels the strained film's.", "bare_work_function_eV": 4.31}, "fit": "5 cells of Co₂MnAl(100) on 4 of SrS(100), with [031] along [011], in 72.6 Å² and 148 atoms; the film is strained by −4.5% and −4.5% in the plane and +5.0% along its normal", "values": {"electron_barrier_eV": 0.71, "hole_barrier_eV": 2.71, "work_of_separation_J_per_m2": 1.07, "shortest_distance_across_A": 2.6, "interface_dipole_eV": 1.8}, "standard_errors": {}, "definitions": {"electron_barrier_eV": "The substrate's conduction edge less the Fermi level.", "hole_barrier_eV": "The Fermi level less the substrate's valence edge.", "work_of_separation_J_per_m2": "The energy to part the interface into two relaxed slabs, with the film still strained.", "shortest_distance_across_A": "The shortest distance between an atom of the substrate and one of the film.", "interface_dipole_eV": "How far joining raises the film's levels against the substrate's, from where a common vacuum level puts them."}, "search": ["the learned potential PET-MAD, with D3's dispersion, relaxed 32 placings of 2 pairs of endings, and has a work of separation of 1.04 J/m² for this one", "SrS ends, before relaxing and in one cell of its face, in SrS, SrS at 3.0 Å", "Co₂MnAl ends, before relaxing and in one cell of its face, in Co₂, MnAl at 1.4 Å, Co₂ at 2.8 Å", "the potential has no spin, and was given Ni in place of Co and Cr in place of Mn", "in the search, magnetic Co₂MnAl kept its bulk's structure throughout"], "other_endings": ["in the same DFT with Co₂MnAl ending in MnAl, Co₂ at 1.4 Å, MnAl at 2.8 Å, which ranks 0.64 J/m² behind: electron barrier 0.77 eV, hole barrier 2.64 eV, dipole +1.27 eV and work of separation 0.62 J/m², with a bare work function of 3.84 eV for Co₂MnAl and Mn–Sr nearest across (its joined cell's furthest atom, of Al, moved 0.15 Å)"], "bonding": "shortest distance across 2.60 Å (Co–S, the film's atom first); contacts within 1.17 times their covalent radii and 0.7 Å of both atoms' shortest: Co–S 11.0 per nm² at 2.60–2.62 Å, Co–Sr 13.8 per nm² at 2.69–3.19 Å", "magnetism": ["bulk Co₂MnAl is ferromagnetic, with 0.8 µB on Co and 2.9 µB on Mn and 4.1 µB for each formula unit, which came lowest from 10 collinear starts in VASP's r²SCAN before it was relaxed, by 54 meV for each magnetic atom; longer and non-collinear orders weren't tried, and the real crystal's may differ", "in our DFT code's spheres, which differ from VASP's, its magnetic atoms nearest the interface have 1.6 to 1.8 µB on Co, against 1.8 µB on Co at the bare face; inside the slab they have 2.8 µB on Mn and 0.9 µB on Co", "with spins started as in the bulk, the joined cell has 124.2 µB, and its parts 124.4"], "moments_of_the_structures_atoms_bohr_magnetons": [0.0, 0.0, 0.0, -0.0, 0.0, 0.0, -0.0, -0.0, -0.0, -0.0, -0.01, -0.01, 0.0, 0.0, 0.0, -0.0, 0.0, 0.0, 0.0, -0.0, -0.0, 0.0, 0.01, -0.01, 0.0, 0.0, 0.0, -0.0, 0.0, 0.0, 0.0, -0.0, -0.0, 0.0, 0.01, -0.01, 0.0, 0.0, 0.0, -0.0, 0.0, -0.0, -0.0, -0.0, -0.0, -0.0, -0.02, -0.01, 3.53, -0.07, 1.12, 1.12, 2.77, -0.1, 0.91, 0.92, 2.75, -0.1, 0.89, 0.88, 2.77, -0.1, 0.98, 1.07, 3.09, -0.1, 1.63, 1.81, 3.53, -0.07, 1.12, 1.12, 2.77, -0.1, 0.92, 0.91, 2.75, -0.1, 0.89, 0.89, 2.77, -0.1, 1.07, 1.04, 3.09, -0.1, 1.77, 1.63, 3.53, -0.07, 1.12, 1.12, 2.77, -0.1, 0.91, 0.91, 2.75, -0.1, 0.88, 0.89, 2.77, -0.1, 1.04, 0.98, 3.09, -0.1, 1.8, 1.77, 3.53, -0.07, 1.12, 1.12, 2.77, -0.1, 0.91, 0.91, 2.75, -0.1, 0.89, 0.89, 2.72, -0.1, 1.04, 1.04, 3.09, -0.1, 1.77, 1.77, 3.53, -0.07, 1.12, 1.12, 2.77, -0.1, 0.91, 0.91, 2.75, -0.1, 0.88, 0.88, 2.77, -0.1, 0.98, 0.98, 3.21, -0.1, 1.81, 1.8], "structure": {"cell_A": [[8.521, 0.0, 0.0], [0.0, 8.521, 0.0], [0.0, 0.0, 44.8]], "symbols": "Sr S Sr S Sr S Sr S Sr S Sr S Sr S Sr S Sr S Sr S Sr S Sr S Sr S Sr S Sr S Sr S Sr S Sr S Sr S Sr S Sr S Sr S Sr S Sr S Mn Al Co Co Mn Al Co Co Mn Al Co Co Mn Al Co Co Mn Al Co Co Mn Al Co Co Mn Al Co Co Mn Al Co Co Mn Al Co Co Mn Al Co Co Mn Al Co Co Mn Al Co Co Mn Al Co Co Mn Al Co Co Mn Al Co Co Mn Al Co Co Mn Al Co Co Mn Al Co Co Mn Al Co Co Mn Al Co Co Mn Al Co Co Mn Al Co Co Mn Al Co Co Mn Al Co Co Mn Al Co Co", "substrate_atoms": 48, "positions_from_the_learned_potential_A": [[2.13, 2.13, 7.05], [0.0, 4.26, 7.01], [0.0, 0.0, 9.99], [2.13, 2.13, 10.01], [2.13, 2.13, 13.02], [0.0, 0.0, 13.02], [0.0, 0.0, 16.03], [2.13, 2.13, 16.03], [2.13, 2.13, 19.04], [8.52, 8.52, 19.05], [0.0, 0.0, 22.02], [2.15, 2.12, 22.23], [2.13, 6.39, 7.05], [0.0, 0.0, 7.01], [0.0, 4.26, 9.99], [2.13, 6.39, 10.01], [2.13, 6.39, 13.02], [-0.0, 4.26, 13.02], [-0.0, 4.26, 16.03], [2.13, 6.39, 16.03], [2.13, 6.39, 19.04], [8.52, 4.26, 18.99], [8.52, 4.25, 21.89], [2.12, 6.37, 22.25], [6.39, 2.13, 7.05], [4.26, 4.26, 7.01], [4.27, 0.0, 9.99], [6.39, 2.13, 10.01], [6.39, 2.13, 13.02], [4.26, -0.0, 13.02], [4.26, -0.0, 16.03], [6.39, 2.13, 16.03], [6.39, 2.14, 19.04], [4.26, 0.0, 18.99], [4.26, 8.52, 21.88], [6.39, 2.15, 22.24], [6.39, 6.39, 7.05], [4.26, 0.0, 7.01], [4.27, 4.26, 9.99], [6.39, 6.39, 10.01], [6.39, 6.39, 13.02], [4.26, 4.26, 13.02], [4.26, 4.26, 16.03], [6.39, 6.39, 16.03], [6.39, 6.39, 19.04], [4.26, 4.26, 19.05], [4.26, 4.26, 22.03], [6.37, 6.4, 22.24], [5.12, 6.84, 37.79], [5.97, 0.88, 37.79], [4.27, 0.02, 36.31], [6.82, 7.69, 36.31], [5.97, 0.88, 34.83], [5.12, 6.84, 34.83], [6.82, 7.69, 33.35], [4.27, 0.02, 33.35], [5.12, 6.84, 31.87], [5.97, 0.88, 31.87], [4.27, 0.02, 30.38], [6.82, 7.69, 30.38], [5.97, 0.88, 28.9], [5.12, 6.84, 28.9], [6.82, 7.69, 27.42], [4.27, 0.02, 27.42], [5.12, 6.84, 25.94], [5.97, 0.88, 25.94], [4.27, 0.02, 24.46], [6.82, 7.69, 24.46], [6.82, 3.43, 37.79], [7.68, 5.99, 37.79], [5.97, 5.14, 36.31], [0.01, 4.28, 36.31], [7.68, 5.99, 34.83], [6.82, 3.43, 34.83], [0.01, 4.28, 33.35], [5.97, 5.14, 33.35], [6.82, 3.43, 31.87], [7.68, 5.99, 31.87], [5.97, 5.14, 30.38], [0.01, 4.28, 30.38], [7.68, 5.99, 28.9], [6.82, 3.43, 28.9], [0.01, 4.28, 27.42], [5.97, 5.14, 27.42], [6.82, 3.43, 25.94], [7.68, 5.99, 25.94], [5.97, 5.14, 24.46], [0.01, 4.28, 24.46], [1.71, 5.14, 37.79], [2.56, 7.69, 37.79], [0.86, 6.84, 36.31], [3.42, 5.99, 36.31], [2.56, 7.69, 34.83], [1.71, 5.14, 34.83], [3.42, 5.99, 33.35], [0.86, 6.84, 33.35], [1.71, 5.14, 31.87], [2.56, 7.69, 31.87], [0.86, 6.84, 30.38], [3.42, 5.99, 30.38], [2.56, 7.69, 28.9], [1.71, 5.14, 28.9], [3.42, 5.99, 27.42], [0.86, 6.84, 27.42], [1.71, 5.14, 25.94], [2.56, 7.69, 25.94], [0.86, 6.84, 24.46], [3.42, 5.99, 24.46], [3.42, 1.73, 37.79], [4.27, 4.28, 37.79], [2.56, 3.43, 36.31], [5.12, 2.58, 36.31], [4.27, 4.28, 34.83], [3.42, 1.73, 34.83], [5.12, 2.58, 33.35], [2.56, 3.43, 33.35], [3.42, 1.73, 31.87], [4.27, 4.28, 31.87], [2.56, 3.43, 30.38], [5.12, 2.58, 30.38], [4.27, 4.28, 28.9], [3.42, 1.73, 28.9], [5.12, 2.58, 27.42], [2.56, 3.43, 27.42], [3.42, 1.73, 25.94], [4.27, 4.28, 25.94], [2.56, 3.43, 24.46], [5.12, 2.58, 24.46], [0.01, 0.02, 37.79], [0.86, 2.58, 37.79], [7.68, 1.73, 36.31], [1.71, 0.88, 36.31], [0.86, 2.58, 34.83], [0.01, 0.02, 34.83], [1.71, 0.88, 33.35], [7.68, 1.73, 33.35], [0.01, 0.02, 31.87], [0.86, 2.58, 31.87], [7.68, 1.73, 30.38], [1.71, 0.88, 30.38], [0.86, 2.58, 28.9], [0.01, 0.02, 28.9], [1.71, 0.88, 27.42], [7.68, 1.73, 27.42], [0.01, 0.02, 25.94], [0.86, 2.58, 25.94], [7.68, 1.73, 24.46], [1.71, 0.88, 24.46]], "relaxed_positions_A": [[2.13, 2.13, 7.05], [0.0, 4.26, 7.01], [0.0, 0.0, 9.99], [2.13, 2.13, 10.01], [2.13, 2.13, 13.02], [0.0, 0.0, 13.02], [0.0, 0.0, 16.03], [2.13, 2.13, 16.03], [2.13, 2.13, 19.04], [8.52, 8.52, 19.0], [0.0, 0.01, 21.94], [2.12, 2.14, 22.12], [2.13, 6.39, 7.05], [0.0, 0.0, 7.01], [0.0, 4.26, 9.99], [2.13, 6.39, 10.01], [2.13, 6.39, 13.02], [0.0, 4.26, 13.02], [0.0, 4.26, 16.03], [2.13, 6.39, 16.03], [2.13, 6.39, 19.04], [8.52, 4.26, 19.02], [8.52, 4.27, 21.99], [2.14, 6.41, 22.12], [6.39, 2.13, 7.05], [4.26, 4.26, 7.01], [4.27, 0.0, 9.99], [6.39, 2.13, 10.01], [6.39, 2.13, 13.02], [4.26, 0.0, 13.02], [4.26, 0.0, 16.03], [6.39, 2.13, 16.03], [6.39, 2.13, 19.04], [4.26, 0.0, 19.02], [4.26, 8.53, 21.99], [6.39, 2.13, 22.12], [6.39, 6.39, 7.05], [4.26, 0.0, 7.01], [4.27, 4.26, 9.99], [6.39, 6.39, 10.01], [6.39, 6.39, 13.02], [4.26, 4.26, 13.02], [4.26, 4.26, 16.03], [6.39, 6.39, 16.03], [6.39, 6.39, 19.04], [4.26, 4.26, 19.0], [4.26, 4.27, 21.95], [6.4, 6.39, 22.12], [5.12, 6.83, 38.04], [5.97, 0.87, 38.04], [4.26, 0.01, 36.56], [6.82, 7.68, 36.56], [5.97, 0.87, 35.07], [5.12, 6.83, 35.07], [6.82, 7.68, 33.59], [4.26, 0.01, 33.59], [5.12, 6.83, 32.11], [5.97, 0.87, 32.11], [4.26, 0.01, 30.63], [6.82, 7.68, 30.63], [5.97, 0.87, 29.12], [5.12, 6.83, 29.14], [6.83, 7.69, 27.64], [4.26, 0.01, 27.64], [5.11, 6.8, 26.17], [6.0, 0.87, 26.16], [4.26, 0.02, 24.69], [6.72, 7.63, 24.41], [6.82, 3.42, 38.04], [7.67, 5.98, 38.04], [5.97, 5.13, 36.56], [0.0, 4.27, 36.56], [7.67, 5.98, 35.07], [6.82, 3.42, 35.07], [0.0, 4.27, 33.59], [5.97, 5.13, 33.59], [6.82, 3.42, 32.11], [7.67, 5.98, 32.11], [5.97, 5.13, 30.63], [0.0, 4.27, 30.63], [7.67, 5.98, 29.12], [6.82, 3.42, 29.14], [0.0, 4.27, 27.64], [5.95, 5.12, 27.64], [6.79, 3.43, 26.17], [7.67, 6.01, 26.16], [6.08, 5.19, 24.4], [0.0, 4.27, 24.69], [1.71, 5.13, 38.04], [2.56, 7.68, 38.04], [0.86, 6.83, 36.56], [3.41, 5.98, 36.56], [2.56, 7.68, 35.07], [1.71, 5.13, 35.07], [3.41, 5.98, 33.59], [0.86, 6.83, 33.59], [1.71, 5.13, 32.11], [2.56, 7.68, 32.11], [0.86, 6.83, 30.63], [3.41, 5.98, 30.63], [2.56, 7.68, 29.12], [1.71, 5.13, 29.14], [3.42, 5.96, 27.64], [0.85, 6.84, 27.64], [1.74, 5.12, 26.17], [2.52, 7.68, 26.16], [0.9, 6.73, 24.41], [3.34, 6.09, 24.4], [3.41, 1.72, 38.04], [4.26, 4.27, 38.04], [2.56, 3.42, 36.56], [5.12, 2.57, 36.56], [4.26, 4.27, 35.07], [3.41, 1.72, 35.07], [5.12, 2.57, 33.59], [2.56, 3.42, 33.59], [3.41, 1.72, 32.11], [4.26, 4.27, 32.11], [2.56, 3.42, 30.63], [5.12, 2.57, 30.63], [4.26, 4.27, 29.14], [3.41, 1.72, 29.14], [5.11, 2.59, 27.64], [2.58, 3.43, 27.64], [3.42, 1.75, 26.17], [4.26, 4.27, 26.01], [2.45, 3.36, 24.41], [5.18, 2.46, 24.4], [0.0, 0.01, 38.04], [0.86, 2.57, 38.04], [7.67, 1.72, 36.56], [1.71, 0.87, 36.56], [0.86, 2.57, 35.07], [0.0, 0.01, 35.07], [1.71, 0.87, 33.59], [7.67, 1.72, 33.59], [0.0, 0.01, 32.11], [0.86, 2.57, 32.11], [7.67, 1.72, 30.63], [1.71, 0.87, 30.63], [0.86, 2.57, 29.12], [0.0, 0.01, 29.15], [1.7, 0.86, 27.64], [7.68, 1.71, 27.64], [0.0, 0.01, 26.05], [0.85, 2.53, 26.16], [7.62, 1.82, 24.41], [1.81, 0.92, 24.4]], "largest_force_eV_per_A": 0.067}, "run_times": ["structure search with the learned potential PET-MAD and D3 (148 atoms): 224 s on 16 vCPUs (AMD EPYC).", "r²SCAN+rVV10 potentials and edges of a bulk crystal in our DFT code (2 atoms): 4 s on 16 vCPUs (AMD EPYC).", "HSE06 band edges of a bulk crystal in our DFT code (2 atoms): 4 s on 16 vCPUs (AMD EPYC).", "r²SCAN+rVV10 relaxation of a slab in our DFT code, 4 runs (48 to 148 atoms): 45 to 1,737 s each on 16 vCPUs (AMD EPYC, Intel Xeon).", "r²SCAN+rVV10 single point of a slab in our DFT code, 2 runs (148 atoms): 446 to 937 s each on 60 vCPUs (AMD EPYC, Intel Xeon).", "r²SCAN+rVV10 single point of a slab in our DFT code, 3 runs (48 to 100 atoms): 32 to 488 s each on 16 vCPUs (AMD EPYC).", "r²SCAN+rVV10 relaxation of a slab in our DFT code (148 atoms): 3,571 s on 16 vCPUs (AMD EPYC)."]}